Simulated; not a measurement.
{"formula": "Fr2LiSbCl6", "space_group": "Fm-3m", "property": "Bader charges", "method": {"name": "r²SCAN+rVV10, with Bader's analysis of the density", "program": "our DFT code", "known_error": "In our tests on over 100 crystals, our DFT code's and VASP's mean charges of an element differed by 0.01 e in the median, and by about 0.3 e at most, in perchlorates, where our DFT code's match a calculation with all the electrons."}, "notes": ["A Bader charge is not an oxidation state: in a salt it's usually smaller, and in an alloy it also counts how the atoms share the space.", "Our own script averages the atoms' charges, and gives any maximum of the density on a bond between two like atoms of a non-metal or metalloid to those atoms.", "The values leave out spin–orbit coupling.", "The remaining notes are on the crystal's structure and ground state.", "Nearly all the compounds of Fr from which the hull is built are copies of like elements' compounds, so a missing competing phase is likelier than usual.", "The gap of a halide in r²SCAN+rVV10 is typically 25 to 35% too narrow, by our tests.", "With spin–orbit coupling a gap in r²SCAN+rVV10 is usually too narrow, so it needn't be nearer the real one than the gap without."], "values": {"mean_charges_e": {"Fr": 0.88, "Li": 0.92, "Sb": 1.71, "Cl": -0.73}, "mean_basin_volumes_Å3": {"Fr": 39.9, "Li": 3.8, "Sb": 18.0, "Cl": 31.2}}, "structure": {"cell": {"a": 10.491}, "sites": [["Fr", "8c", 0.25, 0.25, 0.25], ["Li", "4a", 0, 0, 0], ["Sb", "4b", 0.5, 0.5, 0.5], ["Cl", "24e", 0.2471, 0, 0]], "relaxed_in": "r²SCAN+rVV10", "starting_structure": "a guess, made by putting other elements into another crystal's structure, with its cell estimated from like compounds, by learned potentials and a fit to DFT's volumes"}, "ground_state": {"method": "r²SCAN+rVV10", "program": "our DFT code", "energy_above_hull_meV_per_atom": 1, "magnetic_order": "none"}, "run_times": {"this_property": ["Our DFT code, r²SCAN+rVV10 single point with Bader charges (10 atoms, 5×5×5 k-mesh): 29 s on 4 vCPUs (Intel Xeon)."]}}